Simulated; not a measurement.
{"material": "amorphous Si₆₉La₂₅Sr₆ oxynitride with 34% N", "family": "silicate, aluminate and oxynitride glasses", "design": {"Al": 0, "Mg": 0, "Sr": 6, "La": 25, "Y": 0, "Sc": 0, "Ta": 0, "Ti": 0, "nitrogen": 34}, "nominal_atomic_percent": {"Si": 27.05, "La": 9.8, "Sr": 2.35, "O": 40.13, "N": 20.67}, "method": "One small cell of this glass, which a learned potential quenched from the melt. r²SCAN in the DFT code relaxed the atoms without spin, in a cell whose volume the potential had set, and HSE06 was run on the result. A gap lies between a cell's highest filled and lowest empty levels at Γ, so tail and defect states count. The formation energy is from the elements' crystals and O₂ and N₂ molecules, with no correction. The quench is many orders of magnitude faster than any real melt's, and the glass has no hydrogen or pores, so a deposited film may be denser or lighter. This composition may crystallise, unmix or lose nitrogen when it is really melted.", "check_against_measurements": "None of these values has been checked against measurements.", "atoms_in_the_cell": {"La": 8, "N": 16, "O": 31, "Si": 21, "Sr": 1}, "shows_crystalline_order": false, "formation_energy_ev_per_atom": -2.479, "r2scan_gap_ev": 3.156, "hse06_gap_ev": 4.088, "relaxation": {"converged": true, "steps": 8, "energy_change_ev": -0.2, "largest_force_left_ev_per_angstrom": 0.057}, "structure_from_the_learned_potential": {"cubic_cell_side_angstrom": 10.23, "positions_angstrom": {"La": [[6.439, 2.793, 1.2], [5.88, 10.094, 9.494], [5.562, 7.678, 4.774], [4.482, 4.193, 7.755], [1.183, 9.325, 0.686], [6.559, 6.744, 0.352], [9.025, 5.896, 3.458], [1.809, 2.107, 6.384]], "N": [[7.553, 6.576, 6.02], [7.122, 9.892, 3.616], [3.448, 6.579, 4.08], [8.502, 6.124, 8.654], [2.788, 0.354, 9.147], [0.679, 5.34, 10.125], [2.918, 10.069, 6.223], [2.459, 7.412, 0.384], [1.707, 8.857, 3.901], [9.373, 8.402, 3.185], [4.415, 9.505, 3.759], [9.398, 3.439, 8.822], [3.672, 3.67, 3.462], [2.101, 3.135, 8.734], [5.248, 5.134, 5.513], [2.695, 4.548, 5.942]], "O": [[1.188, 6.419, 2.468], [0.995, 3.162, 2.324], [0.163, 0.691, 2.902], [6.965, 7.222, 2.915], [0.213, 3.705, 5.354], [5.564, 0.688, 1.521], [10.069, 10.224, 5.465], [9.948, 7.953, 10.075], [7.2, 4.094, 7.138], [1.025, 9.139, 7.765], [6.653, 8.037, 8.327], [8.832, 8.593, 7.146], [6.844, 4.3, 9.692], [9.607, 0.896, 7.896], [4.471, 6.007, 9.264], [5.582, 1.8, 3.798], [4.681, 2.313, 9.357], [4.222, 2.424, 5.994], [7.609, 4.291, 4.477], [7.505, 8.888, 1.01], [2.969, 2.151, 1.073], [2.888, 4.773, 1.261], [0.701, 5.186, 7.491], [2.813, 1.299, 4.106], [0.825, 6.37, 4.989], [7.666, 1.496, 9.704], [3.475, 8.179, 8.127], [10.174, 1.484, 0.367], [8.605, 2.588, 2.264], [8.67, 5.945, 1.117], [4.849, 8.321, 0.173]], "Si": [[3.755, 5.02, 4.687], [9.936, 9.714, 7.073], [4.138, 2.305, 4.401], [3.753, 7.435, 9.572], [8.011, 4.458, 8.554], [7.785, 8.705, 2.61], [10.082, 2.035, 1.965], [6.908, 5.032, 5.74], [1.847, 5.987, 0.968], [3.004, 9.89, 4.558], [0.769, 4.223, 8.833], [0.114, 9.54, 3.896], [5.634, 0.23, 3.103], [7.867, 7.317, 7.509], [1.89, 7.098, 3.854], [2.644, 9.554, 7.777], [9.558, 6.407, 10.04], [2.623, 3.402, 2.09], [9.181, 1.8, 9.254], [3.071, 1.974, 9.62], [1.083, 4.981, 5.918]], "Sr": [[8.193, 1.952, 4.686]]}}, "structure_relaxed_by_dft": {"cubic_cell_side_angstrom": 10.23, "positions_angstrom": {"La": [[6.387, 2.749, 1.142], [5.954, 10.001, 9.501], [5.555, 7.721, 4.854], [4.498, 4.214, 7.766], [1.147, 9.275, 0.706], [6.527, 6.716, 0.394], [9.027, 5.929, 3.493], [1.837, 2.13, 6.394]], "N": [[7.597, 6.556, 6.008], [7.119, 9.937, 3.596], [3.445, 6.601, 4.081], [8.485, 6.081, 8.684], [2.702, 0.396, 9.097], [0.656, 5.327, 10.153], [2.969, 10.073, 6.21], [2.438, 7.399, 0.294], [1.693, 8.892, 3.895], [9.373, 8.444, 3.133], [4.414, 9.504, 3.72], [9.419, 3.404, 8.804], [3.637, 3.693, 3.481], [2.134, 3.173, 8.75], [5.257, 5.205, 5.515], [2.687, 4.569, 5.962]], "O": [[1.193, 6.487, 2.441], [1.0, 3.158, 2.32], [0.097, 0.772, 3.018], [6.974, 7.24, 2.959], [0.196, 3.739, 5.376], [5.557, 0.65, 1.464], [10.052, 10.2, 5.508], [9.894, 7.932, 10.1], [7.213, 4.08, 7.114], [1.075, 9.012, 7.718], [6.646, 7.966, 8.325], [8.814, 8.589, 7.195], [6.828, 4.247, 9.66], [9.689, 0.808, 7.996], [4.488, 6.02, 9.252], [5.544, 1.818, 3.692], [4.683, 2.29, 9.352], [4.273, 2.42, 5.957], [7.581, 4.295, 4.448], [7.459, 8.864, 1.004], [2.994, 2.176, 1.071], [2.879, 4.795, 1.268], [0.692, 5.208, 7.505], [2.806, 1.303, 4.098], [0.829, 6.382, 4.97], [7.693, 1.474, 9.685], [3.585, 8.239, 8.114], [10.176, 1.457, 0.418], [8.598, 2.633, 2.248], [8.649, 5.939, 1.157], [4.842, 8.302, 0.205]], "Si": [[3.752, 5.054, 4.713], [9.97, 9.651, 7.111], [4.13, 2.307, 4.367], [3.773, 7.446, 9.543], [8.012, 4.411, 8.545], [7.764, 8.725, 2.611], [10.068, 2.054, 1.991], [6.914, 5.032, 5.729], [1.843, 6.004, 0.956], [3.019, 9.898, 4.539], [0.79, 4.238, 8.837], [0.092, 9.554, 3.912], [5.62, 0.226, 3.064], [7.883, 7.273, 7.513], [1.895, 7.129, 3.849], [2.656, 9.546, 7.757], [9.526, 6.377, 10.071], [2.623, 3.417, 2.09], [9.219, 1.774, 9.283], [3.074, 1.978, 9.619], [1.075, 5.005, 5.929]], "Sr": [[8.176, 1.981, 4.636]]}}, "run_times": ["a learned potential's quench at 7 K/ps in LAMMPS, 4 melts to a run, 4 runs (398 to 401 atoms): 4,131 to 4,451 s each on 4 vCPUs (AMD EPYC).", "a learned potential's quench of 6 small cells in LAMMPS (79 atoms): 230 s on 4 vCPUs (AMD EPYC).", "r²SCAN relaxation, 6 runs (77 to 79 atoms): 23 to 55 s each on 16 vCPUs (AMD EPYC, Intel Xeon).", "r²SCAN single point, 6 runs (77 to 79 atoms): 6 to 23 s each on 16 vCPUs (AMD EPYC, Intel Xeon).", "HSE06 single point, 6 runs (77 to 79 atoms): 13 to 22 s each on 16 vCPUs (AMD EPYC, Intel Xeon)."]}